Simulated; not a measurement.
{"formula": "RbAlSi", "space_group": "P4/nmm", "property": "plasma frequency and Fermi velocity", "method": {"name": "r²SCAN", "program": "The DFT code and BoltzTraP2 26.3.1", "known_error": "In our tests on 28 metals, its plasma frequencies missed the measured ones by 13% in the median and were mostly too high, most of all in the magnets Fe and FeSn, at 1.7 and 2.6 times the measured."}, "notes": ["BoltzTraP2 interpolated the bands from 14415 irreducible k-points. The sums over the Fermi surface are at 300 K, without spin–orbit coupling. The plasma frequency is Drude's, unscreened. All electrons are taken to have one mean free path λ, which isn't calculated. Correlations that make electrons heavier are left out."], "caution": "Some of these results are doubtful; see the notes after them.", "structure": {"origin_choice": 2, "cell": {"a": 4.296, "c": 8.813}, "sites": [["Rb", "2c", 0.25, 0.25, 0.3446], ["Al", "2a", 0.75, 0.25, 0], ["Si", "2c", 0.25, 0.25, 0.8354]], "relaxed_in": "r²SCAN", "starting_structure": "a guess, made by putting other elements into another crystal's structure, and relaxing or resizing it with learned potentials"}, "values": {"plasma_frequency_eV": 2.05, "rms_fermi_velocity_1e5_m_per_s": 5.31, "resistivity_times_mean_free_path_1e-16_ohm_m2": 68.6, "lowest_plasma_frequency_eV": 0.14, "highest_plasma_frequency_eV": 2.51, "resistivity_times_mean_free_path_along_best_axis_1e-16_ohm_m2": 45.8, "resistivity_times_mean_free_path_along_worst_axis_1e-16_ohm_m2": null}, "ground_state": {"method": "r²SCAN", "program": "dft", "energy_above_hull_meV_per_atom": 0, "magnetic_order": "none"}, "notes_on_the_results": {"notes": ["The plasma frequency is 2.51 eV in the ab plane and 0.14 along c, with a root mean square of 2.05. On their own k-mesh, these sums have 0.15 states per eV and atom at the Fermi level.", "The resistivity times λ is 45.8 × 10⁻¹⁶ Ω m² in the ab plane and 11000 along c, with a harmonic mean of 68.6. A product of over 999 isn't given as a value, since it is only rough, and the k-mesh's noise can make it far too low.", "A plasma frequency under 0.2 eV may be mostly the k-mesh's noise."]}, "run_times": {"this_property": ["r²SCAN single point with band energies, 2 runs (6 atoms, 294 k-points): 9 s (bands at 56 k-points) and 11 s (bands at 126 k-points) on 4 vCPUs (Intel Xeon).", "r²SCAN single point with band energies, 15 runs (6 atoms, 294 k-points): from 6 s (bands at 320 k-points) to 35 s (bands at 3,604 k-points) on 16 vCPUs (Intel Xeon), summing to 4.0 min.", "BoltzTraP2, band interpolation and Boltzmann transport, 5 runs (6 atoms, 3 bands): from 3 s (56 irreducible k-points) to 27 s (2,024 irreducible k-points) on 4 vCPUs (Intel Xeon), summing to 43 s.", "BoltzTraP2, band interpolation and Boltzmann transport, 2 runs (6 atoms, 3 bands): 2.0 min (5,313 irreducible k-points) and 19 min (14,415 irreducible k-points) on 32 vCPUs (Intel Xeon).", "Together these used 12 vCPU-hours."]}}